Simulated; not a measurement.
{"formula": "Ba6Lu2Mo3O18", "space_group": "R-3m", "property": "band gap", "method": {"name": "HSE06, without phonons or spin–orbit coupling, but for the values that name the coupling", "program": "dft", "known_error": "In our tests on 25 oxides of early transition metals to which it gave 2 to 4 eV, HSE06 missed the measured gap, mostly an edge of absorption, by 0.4 eV on average, and was usually too wide."}, "notes": ["Coordinates of k are in the reciprocal axes of the conventional cell."], "structure": {"cell": {"a": 5.85, "c": 42.529}, "sites": [["Ba", "6c", 0, 0, 0.0871], ["Ba", "6c", 0, 0, 0.1887], ["Ba", "6c", 0, 0, 0.3638], ["Lu", "6c", 0, 0, 0.2753], ["Mo", "3a", 0, 0, 0], ["Mo", "6c", 0, 0, 0.4493], ["O", "18h", 0.1558, 0.8442, 0.4183], ["O", "18h", 0.1558, 0.8442, 0.9741], ["O", "18h", 0.1579, 0.8421, 0.5302]], "relaxed_in": "r²SCAN", "starting_structure": "a guess, made by putting other elements into another crystal's structure, and relaxing or resizing it with learned potentials"}, "values": {"band_gap_eV": 3.29, "gap_type": "indirect", "valence_top_at": "Γ", "conduction_bottom_at": "zone-boundary point k = (0.5, 0, 0.5)", "least_direct_gap_eV": 3.35, "least_direct_gap_at": "zone-boundary point k = (0.5, 0, 0.5)", "band_gap_with_spin_orbit_eV": 3.2}, "ground_state": {"method": "r²SCAN", "program": "dft", "energy_above_hull_meV_per_atom": 0, "band_gap_eV": 2.27, "magnetic_order": "none"}, "notes_on_the_results": {"notes": ["The gap with spin–orbit coupling is HSE06's, less the 0.09 eV that the coupling takes from the gap in r²SCAN on this structure."]}, "run_times": {"this_property": ["HSE06 single point with band energies (29 atoms, 25 k-points, bands at 4 k-points): 64 s on 16 vCPUs (Intel Xeon).", "r²SCAN+SOC single point with band energies (29 atoms, 25 k-points, with a search for the band edges over many further k-points): 34 s on 16 vCPUs (Intel Xeon).", "Together these used 26 vCPU-minutes.", "Of these, the runs added for a study of the band edges with spin–orbit coupling (methods run: r²SCAN+SOC) used 9.1 vCPU-minutes.", "A calculation may also rest on runs that weren't added for it."]}}